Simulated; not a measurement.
{"property": "how strain changes a point defect's energies", "host": "polar Hf0.5Zr0.5O2 with its cations ordered", "formula": "HfZrO4", "defect": "Mg on a site of Hf paired with a vacancy of O", "symbol": "Mg_Hf–v_O", "method": "Plane-wave PAW DFT, in a supercell of 144 sites with one k-point away from Γ, Gaussian smearing of 0.01 eV and no symmetry, at 0 K and without vibrations, dispersion or spin–orbit coupling. Each charge starts from its own lowest site, structure and spin, which a search of many sites, rebonded shapes and random moves had found in r²SCAN and HSE06, without strain and with an older build. HSE06 relaxed the atoms to 0.005 eV/Å without strain, and to 0.01 at each strain of the series. DD-r²SCAN and r²SCAN each moved the atoms again, without strain. Each method has its own lattice and elastic constants, and its cutoff's middle is 510 eV in HSE06, 570 eV in DD-r²SCAN and 570 eV in r²SCAN. DD-r²SCAN is a dielectric-dependent global hybrid on r²SCAN, whose 20.5% of exact exchange is the inverse of r²SCAN's optical permittivity. Each relaxed cell was searched for lower electronic states, with an open shell's net spin held. A strained one starts from the unstrained structure and magnetic order, so another form may come lower under strain. Dipoles come from the stress less the perfect supercell's, averaged over the defect's own symmetry. Charged formation energies have Kumagai and Oba's correction, with r²SCAN's static permittivity and its slope in the strain. Their dipoles take the band edge's own slope, in place of the program's estimated offset.", "known_error": "Against measurements, and as a share of their mean size, HSE06 missed the volumes of 12 dopants in Si, Ge, GaAs and diamond by 20% on average, the pressure shifts of 16 levels in Si, Ge, GaAs and InP by 19%, and the traceless dipoles of 6 defects in Si and diamond by 26%, with every clear sign right. Most of those levels' shifts are largely the band's own. No other host was checked, and so no oxide or nitride.", "definitions": "Strain and stress are positive in tension. The conventional cell's a lies along x and its b in the plane of x and y, and tensors are listed as xx, yy, zz, yz, xz and xy. The elastic dipole is minus the formation energy's slope in the strain, with the atoms' chemical potentials fixed. The relaxation volume is that energy's slope in the pressure, where 1 Å³ is 6.24 meV/GPa. It's the crystal's change of volume at a fixed number of sites. An atom's listed neighbours are only its nearest, and may leave out bonds that are over about a tenth longer. So these volumes and the series leave out the new site that a vacancy's atom may take elsewhere, which its formation volume and enthalpy would include. A charged defect's values depend on where its electrons go, and have the Fermi level tied to the valence band's top unless they name the conduction band. Where a strain splits either edge, dipoles and slopes take its mean, while the series takes the highest valence state and the lowest conduction one. Under biaxial strain the crystal is a film on the named plane with a free face, and under uniaxial stress a bar along the named direction with free sides, both by linear elasticity. The values hold only for the printed form and its copies under the host's symmetry. Any form on an unlike site or along an unlike bond wasn't strained, though it can lie close in energy and have slopes of the other sign.", "notes": ["By the search it can also take the charge -4 and +2, at which it wasn't strained.", "All the methods share a supercell and k-point that needn't have the host's symmetry. Where an unpaired electron has nearly equal orbitals to choose from, that can pick one or turn the dipole.", "In DD-r²SCAN the program doubted the state or energy of the charge -1 (lost_charge_order).", "At some strains the program doubted the state or energy of the charge -1 (lost_charge_order)."], "host_crystal": {"space_group": "Pc", "a_b_c_Å": {"HSE06": [5.256, 5.046, 5.072], "DD-r²SCAN": [5.242, 5.034, 5.059], "r²SCAN": [5.265, 5.051, 5.078]}, "β_in_HSE06_degrees": 90.2, "volume_per_atom_Å3": {"HSE06": 11.21, "DD-r²SCAN": 11.13, "r²SCAN": 11.25}, "bulk_modulus_GPa": {"HSE06": 215, "DD-r²SCAN": 227, "r²SCAN": 214}, "elastic_constants_in_HSE06_GPa": {"C11": 370, "C12": 141, "C13": 105, "C22": 415, "C23": 132, "C25": 3, "C33": 406, "C35": 3, "C44": 95, "C46": -2, "C55": 88, "C66": 130}, "band_gap_eV": {"HSE06": 5.63, "DD-r²SCAN": 6.36, "r²SCAN": 4.47}, "gap_under_pressure_meV_per_GPa": {"HSE06": 10.9, "DD-r²SCAN": 13.5, "r²SCAN": 13.0}, "dipole_to_add_per_unit_charge_for_the_conduction_band_in_HSE06_eV": [-0.3, 3.6, 4.3, 0.0, 0.6, 0.0]}, "states": [{"charge": 0, "net_spin_μB": 0, "structure_in_HSE06": {"point_group_within_0.1_Å": "1", "in_words": "One Mg has 5 O at 2.03 to 2.13 Å and 1 O at 2.42 Å, and lies 0.32 Å from a site of Hf, which in the perfect crystal has 7 neighbours at a mean 2.15 Å. A site of O, which in the perfect crystal has 3 neighbours at a mean 2.11 Å, is empty, with 1 Mg at 2.34 Å, 1 Zr at 2.35 Å and 1 Hf at 2.36 Å from its middle. The host's other largest moves are O by 0.35 Å.", "nearest_atoms_Å": ["Mg 0.53 -0.94 0.44", "O 1.66 -2.16 1.61", "O -1.01 -1.76 1.54", "O 1.89 0.35 -0.51", "O 1.49 -2.18 -0.99", "O 0.91 0.26 2.16", "O -1.21 2.97 -0.98", "Hf -2.45 2.02 0.38", "Zr 0.12 2.04 -2.43", "O -1.22 -1.73 -1.04"]}, "Bader_charges_and_volumes_in_HSE06": "Mg +1.76 e and 5.3 Å³; the perfect host's Hf +2.78 e and 9.7 Å³; the perfect host's O -1.38 e and 11.9 Å³; the perfect host's Zr +2.74 e and 9.8 Å³", "elastic_dipole_eV": {"HSE06": [-2.6, -0.4, 4.5, -1.4, -0.8, -3.7], "DD-r²SCAN": [-3.0, -0.5, 4.6, -1.4, -1.0, -3.8], "r²SCAN": [-2.7, -0.3, 4.5, -1.5, -1.1, -3.6]}, "relaxation_volume_Å3": {"HSE06": 0.3, "DD-r²SCAN": 0.3, "r²SCAN": 0.4}, "slopes_of_the_formation_energy": {"meV_per_%_of_biaxial_strain": {"(0 0 1)": {"HSE06": 56, "DD-r²SCAN": 63, "r²SCAN": 57}}, "meV_per_%_of_strain_under_uniaxial_stress": {"[1 0 0]": {"HSE06": 32, "DD-r²SCAN": 37, "r²SCAN": 34}}}}, {"charge": -1, "net_spin_μB": 1, "structure_in_HSE06": {"point_group_within_0.04_Å": "1", "in_words": "One Mg has 5 O at 2.09 to 2.19 Å and 1 O at 2.47 Å, and lies 0.22 Å from a site of Hf, which in the perfect crystal has 7 neighbours at a mean 2.15 Å. A site of O, which in the perfect crystal has 3 neighbours at a mean 2.11 Å, is empty, with 1 Zr at 2.22 Å, 1 Mg at 2.23 Å and 1 Hf at 2.23 Å from its middle. The largest moments, in μB, are 0.32 on Zr and 0.22 on Hf.", "nearest_atoms_Å": ["Mg 0.51 -0.89 0.43", "O -1.01 -1.80 1.54", "O 1.66 -2.19 1.60", "O 2.02 0.27 -0.49", "O 0.93 0.21 2.19", "O 1.50 -2.23 -0.99", "Hf -2.32 1.94 0.32", "Zr 0.08 1.93 -2.32", "O -1.24 -1.84 -1.04"]}, "Bader_charges_and_volumes_in_HSE06": "Mg +1.75 e and 5.4 Å³", "elastic_dipole_eV": {"HSE06": [-3.0, 2.1, 3.4, -1.0, 0.3, -1.9], "DD-r²SCAN": [-3.1, 2.3, 3.6, -1.0, 0.3, -2.0], "r²SCAN": [-3.0, 2.2, 3.7, -1.1, 0.1, -2.0]}, "relaxation_volume_Å3": {"HSE06": 0.5, "DD-r²SCAN": 0.6, "r²SCAN": 0.6}, "relaxation_volume_with_the_Fermi_level_at_the_conduction_band_Å3": {"HSE06": -1.3, "DD-r²SCAN": -1.6, "r²SCAN": -1.5}, "slopes_of_the_formation_energy": {"meV_per_%_of_biaxial_strain": {"(0 0 1)": {"HSE06": 29, "DD-r²SCAN": 29, "r²SCAN": 31}}, "meV_per_%_of_strain_under_uniaxial_stress": {"[1 0 0]": {"HSE06": 42, "DD-r²SCAN": 44, "r²SCAN": 43}}}}, {"charge": -2, "net_spin_μB": 0, "structure_in_HSE06": {"point_group_within_0.1_Å": "1", "in_words": "One Mg has 6 O at 2.06 to 2.23 Å, and lies 0.18 Å from a site of Hf, which in the perfect crystal has 7 neighbours at a mean 2.15 Å. A site of O, which in the perfect crystal has 4 neighbours at a mean 2.19 Å, is empty, with 2 Zr at 2.06 to 2.19 Å, 1 Hf at 2.07 Å and 1 Mg at 2.43 Å from its middle.", "nearest_atoms_Å": ["Mg 0.83 0.54 0.69", "O -0.19 2.08 -0.21", "Zr -2.17 0.39 -1.96", "Hf -1.89 -1.87 0.50", "O 1.29 1.46 2.51", "O -0.68 -0.53 1.71", "O 2.50 1.51 -0.20", "Zr 0.42 -1.88 -1.89", "O 2.01 -0.93 1.86", "O 1.78 -0.92 -0.70"]}, "Bader_charges_and_volumes_in_HSE06": "Mg +1.76 e and 5.0 Å³", "elastic_dipole_eV": {"HSE06": [-4.3, 2.4, -1.0, 2.1, 1.2, 2.7], "DD-r²SCAN": [-4.1, 2.5, -0.9, 2.3, 1.3, 2.8], "r²SCAN": [-4.2, 2.2, -1.0, 2.2, 1.2, 2.8]}, "relaxation_volume_Å3": {"HSE06": -1.0, "DD-r²SCAN": -0.8, "r²SCAN": -0.9}, "relaxation_volume_with_the_Fermi_level_at_the_conduction_band_Å3": {"HSE06": -4.5, "DD-r²SCAN": -5.1, "r²SCAN": -5.1}, "slopes_of_the_formation_energy": {"meV_per_%_of_biaxial_strain": {"(0 0 1)": {"HSE06": 14, "DD-r²SCAN": 11, "r²SCAN": 14}}, "meV_per_%_of_strain_under_uniaxial_stress": {"[1 0 0]": {"HSE06": 48, "DD-r²SCAN": 47, "r²SCAN": 47}}}}], "levels": [{"transition": "(0/-1)", "above_the_valence_band_eV": {"HSE06": 4.44, "DD-r²SCAN": 4.78, "r²SCAN": 3.61}, "growth_of_its_distance_from_the_valence_band_meV_per_GPa": {"HSE06": 1, "DD-r²SCAN": 2, "r²SCAN": 1}, "growth_of_its_distance_from_the_conduction_band_meV_per_GPa": {"HSE06": 10, "DD-r²SCAN": 12, "r²SCAN": 12}}, {"transition": "(-1/-2)", "notes": ["These charges' lowest forms are different centres, on unlike sites, along unlike axes or with their parts exchanged. So this level and its shifts hold only if the defect can move from one to the other."], "above_the_valence_band_eV": {"HSE06": 4.53, "DD-r²SCAN": 4.95, "r²SCAN": 3.72}, "growth_of_its_distance_from_the_valence_band_meV_per_GPa": {"HSE06": -9, "DD-r²SCAN": -9, "r²SCAN": -10}, "growth_of_its_distance_from_the_conduction_band_meV_per_GPa": {"HSE06": 20, "DD-r²SCAN": 22, "r²SCAN": 23}}], "agreement_of_the_methods": "Each of the defect's volumes and slopes has 3 methods. Of the 12 that aren't close to zero, they agree on every sign, and their range is a median 12% of the largest size. They agree on the order of the charges' volumes.", "series_in_HSE06": {"hydrostatic_pressure": {"volume_change_%": [-1.5, 0.0, 1.5], "pressure_GPa": [3.38, 0.0, -3.06], "band_gap_eV": [5.668, 5.627, 5.598], "charge_0": {"change_in_formation_energy_meV": [-1, 0, -15], "mean_distance_from_Mg_to_its_5_nearest_O_Å": [2.087, 2.091, 2.093], "mean_distance_from_an_empty_site_of_O_to_its_neighbours_Å": [2.328, 2.349, 2.371]}, "charge_-1": {"change_in_formation_energy_meV": [4, 0, -16], "mean_distance_from_Mg_to_its_5_nearest_O_Å": [2.118, 2.122, 2.123], "mean_distance_from_an_empty_site_of_O_to_its_neighbours_Å": [2.207, 2.227, 2.249]}, "charge_-2": {"change_in_formation_energy_meV": [-20, 0, 18], "mean_distance_from_Mg_to_its_6_nearest_O_Å": [2.127, 2.14, 2.153], "mean_distance_from_an_empty_site_of_O_to_its_neighbours_Å": [2.172, 2.187, 2.201]}, "(0/-1)_above_the_valence_band_eV": [4.445, 4.441, 4.441], "(-1/-2)_between_different_centres_above_the_valence_band_eV": [4.508, 4.532, 4.565]}, "biaxial_strain_on_(0 0 1)": {"strain_%": [-2.0, -1.0, 0.0, 1.0, 2.0], "stress_GPa": [-10.21, -4.89, 0.0, 4.36, 8.01], "volume_change_per_unit_strain": 1.42, "band_gap_eV": [5.648, 5.638, 5.627, 5.625, 5.643], "rise_of_the_valence_top_beyond_its_mean_slope_meV": [0, -1, 0, -4, -19], "charge_0": {"change_in_formation_energy_meV": [-185, -74, 0, 37, 34], "mean_distance_from_Mg_to_its_5_nearest_O_Å": [2.089, 2.091, 2.091, 2.089, 2.086], "mean_distance_from_an_empty_site_of_O_to_its_neighbours_Å": [2.305, 2.326, 2.349, 2.372, 2.396]}, "charge_-1": {"change_in_formation_energy_meV": [-133, -46, 0, 13, 2], "mean_distance_from_Mg_to_its_5_nearest_O_Å": [2.123, 2.123, 2.122, 2.118, 2.115], "mean_distance_from_an_empty_site_of_O_to_its_neighbours_Å": [2.186, 2.206, 2.227, 2.25, 2.272]}, "charge_-2": {"change_in_formation_energy_meV": [-93, -26, 0, 5, 7], "mean_distance_from_Mg_to_its_6_nearest_O_Å": [2.117, 2.128, 2.14, 2.151, 2.16], "mean_distance_from_an_empty_site_of_O_to_its_neighbours_Å": [2.157, 2.172, 2.187, 2.201, 2.214]}, "(0/-1)_above_the_valence_band_eV": [4.494, 4.47, 4.441, 4.417, 4.408], "(-1/-2)_between_different_centres_above_the_valence_band_eV": [4.571, 4.552, 4.532, 4.524, 4.537]}, "uniaxial_stress_along_[1 0 0]": {"strain_%": [-1.0, 0.0, 1.0], "stress_GPa": [-3.24, 0.0, 2.98], "volume_change_per_unit_strain": 0.55, "band_gap_eV": [5.607, 5.627, 5.648], "charge_0": {"change_in_formation_energy_meV": [-40, 0, 25], "mean_distance_from_Mg_to_its_5_nearest_O_Å": [2.093, 2.091, 2.088], "mean_distance_from_an_empty_site_of_O_to_its_neighbours_Å": [2.337, 2.349, 2.359]}, "charge_-1": {"change_in_formation_energy_meV": [-48, 0, 35], "mean_distance_from_Mg_to_its_5_nearest_O_Å": [2.123, 2.122, 2.119], "mean_distance_from_an_empty_site_of_O_to_its_neighbours_Å": [2.22, 2.227, 2.236]}, "charge_-2": {"change_in_formation_energy_meV": [-53, 0, 43], "mean_distance_from_Mg_to_its_6_nearest_O_Å": [2.137, 2.14, 2.142], "mean_distance_from_an_empty_site_of_O_to_its_neighbours_Å": [2.18, 2.187, 2.193]}, "(0/-1)_above_the_valence_band_eV": [4.433, 4.441, 4.451], "(-1/-2)_between_different_centres_above_the_valence_band_eV": [4.527, 4.532, 4.54]}}, "run_times": ["HSE06 relaxation and search for lower states of the perfect supercell, in the DFT code (144 atoms): 38 s on one H100.", "HSE06 relaxation and search for lower states, in the DFT code, 3 runs (143 atoms): 965 to 2,755 s each on 16 vCPUs (AMD EPYC, AMD EPYC 9755, Intel Xeon).", "HSE06 relaxations and searches for lower states under strain of the perfect supercell, in the DFT code, 2 runs (144 atoms): 71 to 140 s each on one H200.", "HSE06 relaxations and searches for lower states under strain of the perfect supercell, in the DFT code (144 atoms): 72 s on one H100.", "HSE06 relaxations and searches for lower states under strain, in the DFT code, 3 runs (143 atoms): 9,282 to 13,889 s each on 16 vCPUs (AMD EPYC, Intel Xeon).", "DD-r²SCAN relaxation and search for lower states of the perfect supercell, in the DFT code (144 atoms): 51 s on one H100.", "DD-r²SCAN relaxation and search for lower states, in the DFT code, 3 runs (143 atoms): 48 to 58 s each on one H100.", "r²SCAN relaxation and search for lower states of the perfect supercell, in the DFT code (144 atoms): 185 s on 8 vCPUs (AMD EPYC).", "r²SCAN relaxation and search for lower states, in the DFT code, 3 runs (143 atoms): 335 to 660 s each on 8 vCPUs (AMD EPYC 9755)."]}